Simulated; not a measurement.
{"material": "Fm-3m La(111) on R-3m AgScO₂(01-12)", "family": "metals on semiconductors and insulators", "design": {"substrate": "AgScO2", "film": "La Fm-3m", "fit": 1}, "method": "One abrupt interface between two stoichiometric slabs in vacuum, at 0 K, with the film strained to the substrate. Indices are on the axes of each space group's standard setting. Each crystal was relaxed beforehand in r²SCAN+rVV10 in VASP. The learned potential PET-MAD ranked its faces and endings, and with D3 chose the arrangement, and but for magnetic metals and some other magnets set the film's thinning and inner displacements and each slab's far face, which DFT holds as they are. r²SCAN+rVV10 in our DFT code (PAW, 480 eV, dipole correction) relaxed up to 6 Å on each side of the interface, and the same atoms of each slab alone, for up to three pairs of endings. The values are those of the pair with the highest work of separation less the cost of its two cuts, which is the potential's less what the bare slabs gain in DFT. Band edges are those of the unstrained bulk crystals in HSE06, plus any spin–orbit shift from r²SCAN in VASP, lined up by the atoms' potentials in each slab's middle, and followed to the interface along any field there.", "check_against_measurements": {"summary": "The barriers were compared with published measurements on 249 pairs, whatever face was measured and with a pair's two barriers related by its measured gap, and were 0.45 eV off for electrons and 0.53 for holes (root mean square), with the largest misses on wide gaps. Their differences between two substrates under one metal beat predicting none, though for electrons only narrowly without the gaps of over 5 eV, but those between two metals on one substrate didn't: they were 0.44 eV off against 0.38, though 70% of those measured at 0.2 eV or more had the right sign. The works were compared with those of 62 pairs, mostly from liquid drops on ceramics or glass and then raised by 28% (the median by which the solid metals' calculated surface energies exceed their liquids' measured surface tensions), and were 0.76 J/m² too high on average, most of all on nitrides, SiC and diamond, and their differences were worse than predicting none (1.04 against 0.54 J/m²). The dipole is unchecked. Where two metals' barriers were calculated to differ by 0.65 eV or more, the measured difference was typically a third of that, so a ranking of metals is the calculation's, and may not hold in real contacts. The 25 electron barriers that were calculated at 0.6 eV or less, with 1.5 eV or more for holes, were 0.5 eV too low on average. About a fifth of the library was added after this comparison: most of its magnets, ordered alloys and semimetals, every crystal of over 24 atoms, and those with Pr, Nd or a noble gas. Eleven electron barriers with those metals, seven of them Cr's, were then 0.77 eV off, or 0.43 without Cr on BN, which was 2.2 eV too low. Three more were stopped unfinished.", "properties": {"electron barrier": {"bar": "missed, with an error in a change of substrate of 0.63 eV, against a bar of 0.40 and 1.31 for predicting no change", "least_change_taken_as_resolved": "0.65 eV"}, "hole barrier": {"bar": "missed, with an error in a change of substrate of 0.80 eV, against a bar of 0.40 and 1.71 for predicting no change", "least_change_taken_as_resolved": "0.8 eV"}}, "failed": {"a barrier's change between two metals on one substrate": "an error of 0.44 eV, against a bar of 0.40 and 0.38 for predicting no change", "work of separation": "an error in a change of 1.04 J/m², against a bar of 0.45 and 0.54 for predicting no change"}}, "known_limit": "Against measurements of liquid metals on crystals with a gap, this method's works of separation did worse than predicting no change. They are those of ideal, clean faces, and can be many times the measured ones, above all on diamond, SiC and nitrides. Our DFT code often warns that a k-mesh, which is shifted off Γ, lacks the crystal's symmetry. For 107 bulk crystals with that warning, the HSE06 gaps were within 0.1 eV of VASP's. Its effect on the slabs is untested.", "warnings": ["Nothing tests how far the two crystals would react in time, or whether this interface could be grown. Other faces, endings or oxygen contents can give very different values."], "caution": "Some of these results are doubtful; see the notes after them.", "substrate": {"formula": "AgScO2", "space_group": "R-3m", "lattice_lengths_A": [3.199, 3.199, 18.572], "face": "(01-12)", "cells_in_the_ending": 1, "outer_planes_before_relaxing": "O, AgSc at 0.6 Å, O at 1.2 Å, O at 2.7 Å", "on_the_relaxed_bare_face": "each element's outermost atom lies at a depth of 0.0 Å for O, 0.6 Å for Sc and 0.6 Å for Ag", "hse06_gap_eV": 3.52, "r2scan_rvv10_gap_without_spin_orbit_coupling_eV": 2.52, "spin_orbit_coupling_included": true, "bare_ionisation_energy_eV": 6.1, "bare_electron_affinity_eV": 2.58}, "film": {"formula": "La", "space_group": "Fm-3m", "lattice_lengths_A": [5.255, 5.255, 5.255], "face": "(111)", "cells_in_the_ending": 1, "outer_planes_before_relaxing": "La, La at 3.0 Å", "note": "The lattice lengths are the unstrained crystal's, and the bare levels the strained film's.", "bare_work_function_eV": 3.4}, "fit": "7 cells of La(111) on 4 of AgScO₂(01-12), with [1-21] along [2-1-10], in 82.7 Å² and 140 atoms; the film is strained by −0.6% and −0.6% in the plane and +0.9% along its normal", "values": {"electron_barrier_eV": 0.71, "hole_barrier_eV": 2.81, "work_of_separation_J_per_m2": 2.89, "shortest_distance_across_A": 2.32, "interface_dipole_eV": 0.11}, "standard_errors": {}, "definitions": {"electron_barrier_eV": "The substrate's conduction edge less the Fermi level.", "hole_barrier_eV": "The Fermi level less the substrate's valence edge.", "work_of_separation_J_per_m2": "The energy to part the interface into two relaxed slabs, with the film still strained.", "shortest_distance_across_A": "The shortest distance between an atom of the substrate and one of the film.", "interface_dipole_eV": "How far joining raises the film's levels against the substrate's, from where a common vacuum level puts them."}, "search": ["the learned potential PET-MAD, with D3's dispersion, relaxed 32 placings, and has a work of separation of 2.87 J/m² for this one", "AgScO₂ ends, before relaxing and in one cell of its face, in O, AgSc at 0.6 Å, O at 1.2 Å, O at 2.7 Å"], "other_endings": [], "bonding": "shortest distance across 2.32 Å (La–O, the film's atom first); contacts within 1.17 times their covalent radii and 0.7 Å of both atoms' shortest: La–O 16.9 per nm² at 2.32–2.66 Å, La–Ag 3.6 per nm² at 2.90–3.20 Å", "structure": {"cell_A": [[-6.399, 0.0, 0.0], [-3.199, -12.921, 0.0], [0.0, 0.0, 43.2]], "symbols": "O Ag Sc O O Ag Sc O O Ag Sc O O Ag Sc O O Ag Sc O O Ag Sc O O Ag Sc O O Ag Sc O O Ag Sc O O Ag Sc O O Ag Sc O O Ag Sc O O Ag Sc O O Ag Sc O O Ag Sc O O Ag Sc O O Ag Sc O O Ag Sc O O Ag Sc O O Ag Sc O O Ag Sc O O Ag Sc O O Ag Sc O O Ag Sc O O Ag Sc O O Ag Sc O O Ag Sc O O Ag Sc O La La La La La La La La La La La La La La La La La La La La La La La La La La La La", "substrate_atoms": 112, "positions_from_the_learned_potential_A": [[-3.2, -2.84, 7.52], [-3.2, -4.81, 8.09], [-4.8, -1.78, 8.1], [-3.2, -0.38, 8.54], [-4.8, -1.99, 10.12], [-4.8, -3.97, 10.7], [-3.2, -0.7, 10.62], [-4.8, -5.96, 11.24], [-3.2, -1.19, 12.69], [-3.2, -3.17, 13.29], [-4.8, -6.4, 13.29], [-3.2, -5.15, 13.88], [-4.8, -0.4, 15.35], [-4.8, -2.38, 15.94], [-3.2, -5.61, 15.94], [-4.8, -4.36, 16.53], [-6.4, -6.06, 18.0], [-3.2, -1.58, 18.6], [-4.8, -4.81, 18.6], [-3.2, -3.56, 19.19], [-4.78, -5.21, 20.72], [-4.89, -0.74, 21.04], [-3.2, -3.95, 21.22], [-4.85, -2.7, 21.68], [-6.39, -4.02, 23.54], [-6.43, -7.1, 23.79], [-4.78, -2.77, 23.71], [-4.97, -3.01, 25.79], [-6.4, -2.84, 7.52], [-6.4, -4.81, 8.09], [-1.6, -1.78, 8.1], [-6.4, -0.38, 8.54], [-1.6, -1.99, 10.12], [-1.6, -3.97, 10.7], [-6.4, -0.7, 10.62], [-1.6, -5.96, 11.24], [-6.4, -1.19, 12.69], [-6.4, -3.17, 13.29], [-1.6, -6.4, 13.29], [-6.4, -5.15, 13.88], [-1.6, -0.4, 15.35], [-1.6, -2.38, 15.94], [-6.4, -5.61, 15.94], [-1.6, -4.36, 16.53], [-3.2, -6.06, 18.0], [-6.4, -1.58, 18.6], [-1.6, -4.81, 18.6], [-6.4, -3.56, 19.19], [-1.62, -5.21, 20.72], [-1.5, -0.75, 21.04], [-6.4, -4.0, 21.22], [-1.55, -2.71, 21.69], [-3.21, -3.94, 23.44], [-3.17, -6.76, 24.22], [-1.62, -2.81, 23.73], [-1.43, -3.11, 25.8], [-3.2, -9.3, 7.52], [-3.2, -11.27, 8.09], [-4.8, -8.24, 8.1], [-3.2, -6.84, 8.54], [-4.8, -8.45, 10.12], [-4.8, -10.43, 10.7], [-3.2, -7.16, 10.62], [-4.8, -12.42, 11.24], [-3.2, -7.65, 12.69], [-3.2, -9.63, 13.29], [-4.8, -12.86, 13.29], [-3.2, -11.61, 13.88], [-4.8, -6.86, 15.35], [-4.8, -8.84, 15.94], [-3.2, -12.07, 15.94], [-4.8, -10.82, 16.53], [-6.4, -12.52, 18.0], [-3.2, -8.04, 18.6], [-4.8, -11.28, 18.6], [-3.2, -10.03, 19.19], [-4.79, -11.64, 20.7], [-4.78, -7.19, 21.27], [-3.2, -10.39, 21.2], [-4.82, -9.18, 21.8], [-6.39, -10.7, 23.49], [-3.17, -0.4, 23.26], [-4.79, -9.53, 23.82], [-4.99, -10.05, 25.84], [-6.4, -9.3, 7.52], [-6.4, -11.27, 8.09], [-8.0, -8.24, 8.1], [-6.4, -6.84, 8.54], [-8.0, -8.45, 10.12], [-8.0, -10.43, 10.7], [-6.4, -7.16, 10.62], [-8.0, -12.42, 11.24], [-6.4, -7.65, 12.69], [-6.4, -9.63, 13.29], [-8.0, -12.86, 13.29], [-6.4, -11.61, 13.88], [-8.0, -6.86, 15.35], [-8.0, -8.84, 15.94], [-6.4, -12.07, 15.94], [-8.0, -10.82, 16.53], [-3.2, -12.52, 18.0], [-6.4, -8.04, 18.6], [-8.0, -11.28, 18.6], [-6.4, -10.03, 19.19], [-8.01, -11.64, 20.7], [-8.03, -7.19, 21.26], [-6.4, -10.42, 21.2], [-7.98, -9.19, 21.81], [-3.21, -10.63, 23.41], [-0.02, -0.07, 23.99], [-8.02, -9.55, 23.82], [-7.81, -10.1, 25.83], [-5.37, -5.91, 35.68], [-6.42, -7.76, 32.86], [-1.65, -4.62, 29.82], [-6.36, -4.93, 25.82], [-2.17, -7.75, 35.68], [-3.22, -9.6, 32.86], [-5.03, -6.12, 29.63], [-3.18, -6.96, 27.34], [-8.57, -11.44, 35.68], [-6.42, -0.37, 32.86], [-5.11, -9.98, 30.13], [-3.21, -10.54, 27.21], [-5.37, -9.6, 35.68], [-6.42, -11.45, 32.86], [-8.39, -8.25, 30.12], [-6.43, -8.46, 26.9], [-5.37, -2.21, 35.68], [-6.42, -4.06, 32.86], [-1.84, -0.55, 29.63], [-6.43, -1.44, 26.84], [-2.17, -0.37, 35.68], [-3.22, -2.22, 32.86], [-8.08, -12.17, 29.73], [-6.4, -11.95, 25.79], [-2.17, -4.06, 35.68], [-3.22, -5.91, 32.86], [-5.25, -2.62, 30.2], [-3.22, -3.27, 27.21]], "relaxed_positions_A": [[-3.2, -2.84, 7.52], [-3.2, -4.81, 8.09], [-4.8, -1.78, 8.1], [-3.2, -0.38, 8.54], [-4.8, -1.99, 10.12], [-4.8, -3.97, 10.7], [-3.2, -0.7, 10.62], [-4.8, -5.96, 11.24], [-3.2, -1.19, 12.69], [-3.2, -3.17, 13.29], [-4.8, -6.4, 13.29], [-3.2, -5.15, 13.88], [-4.8, -0.4, 15.35], [-4.8, -2.38, 15.94], [-3.2, -5.61, 15.94], [-4.8, -4.36, 16.53], [-6.4, -6.06, 18.0], [-3.2, -1.58, 18.6], [-4.8, -4.81, 18.6], [-3.2, -3.56, 19.19], [-4.78, -5.26, 20.67], [-4.89, -0.76, 21.17], [-3.2, -4.01, 21.24], [-4.84, -2.77, 21.63], [-6.38, -4.05, 23.5], [-6.51, -7.11, 23.8], [-4.77, -2.78, 23.67], [-4.93, -2.97, 25.75], [-6.4, -2.84, 7.52], [-6.4, -4.81, 8.09], [-1.6, -1.78, 8.1], [-6.4, -0.38, 8.54], [-1.6, -1.99, 10.12], [-1.6, -3.97, 10.7], [-6.4, -0.7, 10.62], [-1.6, -5.96, 11.24], [-6.4, -1.19, 12.69], [-6.4, -3.17, 13.29], [-1.6, -6.4, 13.29], [-6.4, -5.15, 13.88], [-1.6, -0.4, 15.35], [-1.6, -2.38, 15.94], [-6.4, -5.61, 15.94], [-1.6, -4.36, 16.53], [-3.2, -6.06, 18.0], [-6.4, -1.58, 18.6], [-1.6, -4.81, 18.6], [-6.4, -3.56, 19.19], [-1.61, -5.26, 20.67], [-1.48, -0.77, 21.14], [-6.39, -4.07, 21.25], [-1.55, -2.78, 21.65], [-3.2, -3.97, 23.41], [-3.21, -6.86, 23.98], [-1.61, -2.82, 23.7], [-1.41, -3.05, 25.77], [-3.2, -9.3, 7.52], [-3.2, -11.27, 8.09], [-4.8, -8.24, 8.1], [-3.2, -6.84, 8.54], [-4.8, -8.45, 10.12], [-4.8, -10.43, 10.7], [-3.2, -7.16, 10.62], [-4.8, -12.42, 11.24], [-3.2, -7.65, 12.69], [-3.2, -9.63, 13.29], [-4.8, -12.86, 13.29], [-3.2, -11.61, 13.88], [-4.8, -6.86, 15.35], [-4.8, -8.84, 15.94], [-3.2, -12.07, 15.94], [-4.8, -10.82, 16.53], [-6.4, -12.52, 18.0], [-3.2, -8.04, 18.6], [-4.8, -11.28, 18.6], [-3.2, -10.03, 19.19], [-4.8, -11.7, 20.65], [-4.78, -7.17, 21.47], [-3.21, -10.46, 21.23], [-4.83, -9.25, 21.74], [-6.4, -10.73, 23.46], [-3.15, -0.39, 23.35], [-4.8, -9.52, 23.78], [-4.95, -9.98, 25.8], [-6.4, -9.3, 7.52], [-6.4, -11.27, 8.09], [-8.0, -8.24, 8.1], [-6.4, -6.84, 8.54], [-8.0, -8.45, 10.12], [-8.0, -10.43, 10.7], [-6.4, -7.16, 10.62], [-8.0, -12.42, 11.24], [-6.4, -7.65, 12.69], [-6.4, -9.63, 13.29], [-8.0, -12.86, 13.29], [-6.4, -11.61, 13.88], [-8.0, -6.86, 15.35], [-8.0, -8.84, 15.94], [-6.4, -12.07, 15.94], [-8.0, -10.82, 16.53], [-3.2, -12.52, 18.0], [-6.4, -8.04, 18.6], [-8.0, -11.28, 18.6], [-6.4, -10.03, 19.19], [-8.01, -11.69, 20.65], [-8.05, -7.21, 21.34], [-6.4, -10.48, 21.22], [-7.99, -9.25, 21.75], [-3.22, -10.65, 23.38], [-0.02, -0.15, 23.85], [-8.03, -9.55, 23.8], [-7.85, -10.02, 25.8], [-6.0, -4.6, 35.81], [-7.05, -6.45, 32.99], [-1.56, -4.53, 29.85], [-6.34, -4.91, 25.83], [-2.8, -6.44, 35.81], [-3.85, -8.29, 32.99], [-4.93, -6.16, 29.68], [-3.07, -6.91, 27.17], [-9.2, -10.14, 35.81], [-7.05, 0.93, 32.99], [-5.09, -9.82, 30.09], [-3.2, -10.48, 27.27], [-6.0, -8.29, 35.81], [-7.05, -10.14, 32.99], [-8.04, -8.15, 30.14], [-6.39, -8.44, 26.95], [-6.0, -0.91, 35.81], [-7.05, -2.76, 32.99], [-1.67, -0.68, 30.0], [-6.36, -1.39, 26.79], [-2.8, 0.94, 35.81], [-3.85, -0.91, 32.99], [-7.85, -11.96, 29.65], [-6.4, -11.86, 25.86], [-2.8, -2.75, 35.81], [-3.85, -4.6, 32.99], [-5.05, -2.45, 30.11], [-3.19, -3.31, 27.23]], "largest_force_eV_per_A": 0.078}, "notes_on_the_results": {"warnings": ["The joined cell has rearranged, moving an atom of O in AgScO₂ by 2.7 Å, and another search could end elsewhere.", "The crystals have begun to react or mix, and the values include that. These atoms have lost at least half of their shortest bonds to their own crystal, and are bonded to the other: 4 Ag of AgScO₂ (from O to La), 3 O of AgScO₂ (from Sc to La) and 1 O of AgScO₂ (from Ag to La).", "Alone, the slab of La has rearranged, moving an atom of La by 2.0 Å. Its bare levels are that slab's, and the work is measured against it.", "In the joined cell, through much of the slab of La, some distances between neighbours have changed by about 0.4 Å beyond any strain, so it may no longer have the structure that is named."]}, "run_times": ["structure search with the learned potential PET-MAD and D3 (140 atoms): 392 s on 16 vCPUs (AMD EPYC).", "r²SCAN+rVV10 potentials and edges of a bulk crystal in our DFT code (4 atoms): 5 s on 16 vCPUs (AMD EPYC).", "HSE06 band edges of a bulk crystal in our DFT code (4 atoms): 9 s on 16 vCPUs (AMD EPYC).", "r²SCAN+rVV10 relaxation of a slab in our DFT code, 3 runs (112 to 140 atoms): 162 to 2,726 s each on 16 vCPUs (Intel Xeon).", "r²SCAN+rVV10 single point of a slab in our DFT code (140 atoms): 276 s on 60 vCPUs (Intel Xeon).", "r²SCAN+rVV10 single point of a slab in our DFT code (112 atoms): 233 s on 16 vCPUs (Intel Xeon).", "r²SCAN+rVV10 relaxation of a slab in our DFT code (28 atoms): 533 s on 16 vCPUs (Intel Xeon).", "r²SCAN+rVV10 single point of a slab in our DFT code (28 atoms): 231 s on 16 vCPUs (Intel Xeon)."]}